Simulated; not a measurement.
{"property": "nucleation of a metal on a surface: a small cluster, flat against heaped", "metal": "Ta", "atoms": 6, "substrate": "β-Si₃N₄(10-10) with 4.5 NH₂ and 4.5 NH per nm²", "series": ["Ta clusters on β-Si₃N₄(10-10) with 4.5 NH₂ and 4.5 NH per nm², by the number of atoms", "Clusters of 6 atoms on β-Si₃N₄(10-10) with 4.5 NH₂ and 4.5 NH per nm², by the metal", "Clusters of 6 Ta atoms, by the substrate"], "slab": "The slab was cut from the bulk crystal, with six planes of Si. Its lowest layers are held at the bulk's places, and their cut bonds are capped with H. Its top was annealed with the learned potential PET-MAD-S 1.6, and r²SCAN+rVV10 then chose among several forms. Its cell has 120 atoms.", "method": "Plane-wave PAW DFT, with a dipole correction, a 2×2 k-mesh and 0.03 eV of Gaussian smearing, from which the energies are extrapolated to none. r²SCAN+rVV10 (cutoff 510 eV) chose the structures. PBEsol (510 eV) and rev-vdW-DF2 (510 eV) relaxed those again wherever they give a value, with no wider search. All are on r²SCAN+rVV10's lattice. HSE06+D3(BJ) (510 eV) gives single points on r²SCAN+rVV10's structures. In the DFT code each final energy had a search for lower electronic states with collinear spins, which doesn't try every magnetic order. There is no spin–orbit, zero-point or thermal term, and no vibrations were calculated. The free atom is in each method's lowest state, which needn't be the real atom's.", "search": "The learned potentials PET-MAD-S v1.6.0 and PET-OMat-S v1.0.0 (with D3) and a third one relaxed 506 random, grown and altered starts, and any that split or came within 4.3 Å of its periodic image was dropped. r²SCAN+rVV10 at 450 eV on a 1×1 k-mesh shifted off Γ began to relax 23 of their low structures, and went on with 8, of which 4 had the full settings. A potential also chose some of the relaxations' steps, but every structure here ends on DFT's own forces (at most 0.06 eV/Å, or 0.08 in the other relaxed methods).", "definitions": "A cluster is heaped if an atom sits on top of others, or stands over 1.2 Å above one and clearly further from the slab, so an upright one counts. Any other is called flat, and can be tilted, puckered or even three-dimensional. Either may be a saddle. One under which a bond of the slab has parted counts apart, as reacted. Reactions, alloying and defects weren't searched for. But for their difference, the energies are of the lower of flat and heaped, and a positive binding is a gain.", "known_errors": "This method missed our own marks against measurements. In r²SCAN+rVV10, dimers' binding on metals had a median error of 47% (0.09 eV; always guessing the measured median gives 34%), too strong in 6 of 14, with the right sign in 10 of 11 changes over 0.1 eV. Lone atoms' binding, nearly all on metals, had a median error of 26% (0.53 eV; always guessing the measured median gives 15%), too strong in 21 of 26, with the right sign in 48 of 62 changes over 0.1 eV. Whether the flat cluster of six is the lower gave the observed wetting in 50 of 59 pairs, and wrongly said 'wets' in 9 and 'does not wet' in 0, while guessing that metals alone are wetted gets 50. No nitride, silica or passivated face was among these. A search of twice the effort from another seed, on 25 random pairs of this sort, ended over 0.1 eV lower for 8 of 129 structures and as much higher for 1 (by at most 1.2 eV, or 11% of that one's binding against free atoms). It found 6 forms that the first hadn't, and missed 3. With a denser mesh (and a metal one layer thicker) or a wider sheet, the binding per atom of 12 clusters of four against free atoms moved by at most 0.09 eV (2%). Heaped less flat moved by at most 0.11 eV (10% of its mean size), but for one case whose new search missed the lowest heap, by 2.0 eV.", "doubts": ["Some of these results are doubtful; see the notes after them."], "note": "Its flat form's atoms differ in height by 1.5 Å, so that form isn't a level layer.", "energies_eV": {"heaped less flat, for the whole cluster (positive if flat is lower)": {"r²SCAN+rVV10": -4.84, "rev-vdW-DF2": -4.69, "HSE06+D3(BJ)": -4.87}, "binding per atom, against lone adatoms": {"r²SCAN+rVV10": 3.52, "PBEsol": 4.11, "rev-vdW-DF2": 3.78, "HSE06+D3(BJ)": 3.35}, "binding of the last atom, against a lone adatom": {"r²SCAN+rVV10": 4.34, "rev-vdW-DF2": 4.57}, "energy per atom over the bulk metal": {"r²SCAN+rVV10": 2.87, "PBEsol": 2.79, "rev-vdW-DF2": 2.66}, "binding per atom, against free atoms": {"r²SCAN+rVV10": 5.43, "PBEsol": 6.14, "rev-vdW-DF2": 5.6, "HSE06+D3(BJ)": 5.25}, "binding against two clusters, of 4 and 2 atoms": {"r²SCAN+rVV10": 6.1, "rev-vdW-DF2": 5.93, "HSE06+D3(BJ)": 5.67}, "binding against two clusters, of 3 and 3 atoms": {"r²SCAN+rVV10": 5.77, "PBEsol": 5.54, "rev-vdW-DF2": 5.57}}, "agreement_on_the_sign": {"heaped less flat, for the whole cluster (positive if flat is lower)": "all 3 methods agree", "binding per atom, against lone adatoms": "all 4 methods agree"}, "changes_of_form": ["In PBEsol the flat cluster reacted with the surface."], "reacted_over_the_lowest_intact_in_r²SCAN+rVV10_eV": -2.58, "structures_in_r²SCAN+rVV10": {"surface_cell_ang": [[11.56, 0.0], [-1.57, 11.45]], "flat": {"shape": "planar", "raised_atoms": 0, "distances_between_neighbours_ang": [2.34, 2.4, 2.51, 2.53, 2.6, 2.61, 2.65, 2.66, 2.69], "each_atom's_nearest_in_the_slab_ang": ["H 2.45", "N 2.43, H 2.68", "N 2.26, H 2.53", "H 1.99, N 2.36", "N 2.32", "H 2.27, N 2.39, H 2.56"], "heights_over_the_clean_slab's_highest_atom_but_H_ang": [1.13, 1.58, 1.23, 0.11, 1.18, 0.16], "largest_move_of_a_slab_atom_but_H_ang": 0.28, "bader_charge_e": 0.55, "atoms'_Hirshfeld_moments_muB": [0.4, 0.7, 0.4, 0.4, -0.1, 0.0], "moment_of_the_cell_muB": 2.0, "highest_filled_and_lowest_empty_level_on_the_mesh_from_the_vacuum_eV": [-3.73, -3.17], "binding_within_the_cluster_lifted_off_and_frozen_eV": 23.16, "binding_of_that_frozen_cluster_to_the_slab_eV": 4.59, "distance_to_its_periodic_image_ang": 6.3, "atoms_from_its_middle_ang": ["Ta -2.14 0.50 0.23", "Ta -1.62 2.74 0.68", "Ta 0.40 1.25 0.33", "Ta -0.34 -1.08 -0.79", "Ta 2.05 -0.64 0.28", "Ta 1.65 -2.77 -0.74"], "nearest_slab_atoms_ang": ["H 0.57 -1.72 -2.44", "N 1.47 2.85 -0.86", "N 3.58 0.67 -0.87", "N -0.08 -1.11 -3.14", "N 2.13 -3.04 -3.07", "N -0.99 4.52 -0.84", "H -2.12 0.56 -2.22", "H 0.91 3.60 -0.47", "H 2.87 -3.73 -2.78", "H -1.90 5.02 -0.68", "H 4.45 0.13 -0.68", "H 3.67 1.54 -0.34", "H 2.42 3.00 -0.53", "H -0.35 5.13 -0.32", "H -0.85 -4.36 -0.36", "H -3.07 -2.67 -0.28", "H 4.98 -1.87 -0.56"]}, "heaped": {"shape": "three-dimensional", "raised_atoms": 3, "distances_between_neighbours_ang": [2.46, 2.46, 2.57, 2.57, 2.57, 2.57, 2.63, 2.64, 2.68, 2.71, 3.02, 3.04, 3.18], "each_atom's_nearest_in_the_slab_ang": ["H 3.27", "H 3.22", "N 2.34, N 2.37, H 2.42, H 2.49", "N 2.35", "N 2.30", "H 4.94"], "heights_over_the_clean_slab's_highest_atom_but_H_ang": [1.85, 1.76, -0.37, 1.37, 1.38, 3.68], "largest_move_of_a_slab_atom_but_H_ang": 0.31, "bader_charge_e": 0.32, "atoms'_Hirshfeld_moments_muB": [0.1, 0.1, 0.3, -0.6, -0.6, 0.4], "moment_of_the_cell_muB": 0.0, "highest_filled_and_lowest_empty_level_on_the_mesh_from_the_vacuum_eV": [-3.03, -2.53], "binding_within_the_cluster_lifted_off_and_frozen_eV": 28.02, "binding_of_that_frozen_cluster_to_the_slab_eV": 4.57, "distance_to_its_periodic_image_ang": 9.1, "atoms_from_its_middle_ang": ["Ta 1.19 -1.04 0.23", "Ta -1.21 1.05 0.15", "Ta 0.06 -0.05 -1.98", "Ta 1.29 1.48 -0.24", "Ta -1.30 -1.49 -0.23", "Ta -0.04 0.05 2.07"], "nearest_slab_atoms_ang": ["N -2.51 -2.95 -1.53", "N 1.08 -1.03 -3.84", "N 2.61 2.93 -1.53", "N -1.09 0.85 -3.84", "H -1.67 1.25 -3.09", "H 1.62 -1.59 -3.17", "H 3.55 2.72 -1.21", "H -3.49 -2.79 -1.28", "H -2.18 -3.89 -1.28", "H 2.33 3.85 -1.20", "H -0.09 3.75 -1.20", "H 3.77 0.37 -1.21", "H -3.96 -0.63 -1.04", "H -0.02 -4.03 -1.05", "N 1.58 1.77 -4.04", "Si 2.14 0.19 -4.51", "Si -0.06 2.10 -4.51"]}, "reacted": {"shape": "three-dimensional", "distances_between_neighbours_ang": [2.48, 2.56, 2.57, 2.58, 2.6, 2.63, 2.63, 2.7, 2.71, 2.83, 2.85, 3.1, 3.2], "each_atom's_nearest_in_the_slab_ang": ["H 2.02, N 2.24, N 2.44", "H 2.02, N 2.32, N 2.35", "H 2.06", "H 3.78", "N 2.31, N 2.43", "N 2.34, H 2.42, N 2.45"], "heights_over_the_clean_slab's_highest_atom_but_H_ang": [-0.39, 0.8, 2.17, 2.19, -0.35, 0.82], "slab_bonds_parted": {"H–N": 1}, "largest_move_of_a_slab_atom_but_H_ang": 0.26, "bader_charge_e": 1.73, "atoms'_Hirshfeld_moments_muB": [0.3, 0.3, -0.2, 1.0, 0.0, 0.5], "moment_of_the_cell_muB": 2.0, "highest_filled_and_lowest_empty_level_on_the_mesh_from_the_vacuum_eV": [-2.97, -2.58], "distance_to_its_periodic_image_ang": 9.0, "atoms_from_its_middle_ang": ["Ta -1.10 1.04 -1.26", "Ta -1.52 -1.35 -0.07", "Ta -0.60 0.69 1.29", "Ta 0.97 -1.22 1.32", "Ta 0.83 -0.68 -1.22", "Ta 1.41 1.52 -0.05"], "nearest_slab_atoms_ang": ["H -2.34 0.47 0.22", "N -0.18 0.18 -3.11", "N -1.53 -3.54 -0.86", "N 3.52 2.19 -0.83", "N -3.68 -1.82 -0.87", "H 0.30 3.61 -0.54", "N 2.02 -1.72 -3.07", "N -2.34 2.07 -3.09", "N 1.25 3.83 -0.87", "H -2.97 2.52 -2.42", "H 2.60 -2.30 -2.46", "H -4.30 -1.11 -0.47", "H 3.71 3.12 -0.44", "H 4.22 1.55 -0.47", "H -0.73 -4.06 -0.51", "H -2.35 -4.05 -0.53", "H -4.10 -2.71 -0.62", "H 1.66 4.54 -0.26", "Si 0.87 1.37 -3.74", "N 0.33 2.98 -3.35", "N -2.04 -1.98 -3.19", "N 2.55 1.07 -3.34", "Si -3.61 -1.58 -2.62", "Si -1.41 -3.48 -2.62", "Si -1.30 3.31 -3.78"]}}, "states_in_HSE06+D3(BJ)": {"flat": {"moment_of_the_cell_muB": 2.0, "highest_filled_and_lowest_empty_level_on_the_mesh_from_the_vacuum_eV": [-3.71, -2.92]}, "heaped": {"moment_of_the_cell_muB": 0.0, "highest_filled_and_lowest_empty_level_on_the_mesh_from_the_vacuum_eV": [-3.01, -2.31]}, "clean slab": {"band_edges_from_the_vacuum_on_a_2x2_mesh_through_Gamma_eV": [-5.44, -0.76]}, "D3's_part_of_heaped_less_flat_which_can_jump_with_coordination_eV": 0.64}, "lone_adatom": {"binding_against_the_free_atom_eV": {"r²SCAN+rVV10": 1.91, "PBEsol": 2.03, "rev-vdW-DF2": 1.82, "HSE06+D3(BJ)": 1.9}, "in_r²SCAN+rVV10": {"each_atom's_nearest_in_the_slab_ang": ["N 2.28, N 2.30"], "heights_over_the_clean_slab's_highest_atom_but_H_ang": [0.76], "largest_move_of_a_slab_atom_but_H_ang": 0.24, "bader_charge_e": 0.08, "atoms'_Hirshfeld_moments_muB": [2.7], "moment_of_the_cell_muB": 3.0, "highest_filled_and_lowest_empty_level_on_the_mesh_from_the_vacuum_eV": [-2.87, -1.72]}}, "free_atom's_unpaired_electrons": {"r²SCAN+rVV10": 3.0, "PBEsol": 3.0, "rev-vdW-DF2": 3.0, "HSE06+D3(BJ)": 3.0}, "bulk_metal_cohesive_energy_eV": {"r²SCAN+rVV10": 8.3, "PBEsol": 8.93, "rev-vdW-DF2": 8.26}, "clean_slab_in_r²SCAN+rVV10": {"band_edges_from_the_vacuum_on_a_2x2_mesh_through_Gamma_eV": [-4.8, -0.71]}, "other_runs": "Those of the lone adatom, the clean slab and the other references are in this pair's record of two atoms, and each smaller cluster's in its own.", "notes_on_the_results": {"doubts": ["Under the flat cluster of 5, a slab atom over 4.5 Å away moved by 1.1 Å, so its energy may include a change of the surface itself.", "With 2, 3, 4, 5 and 6 Ta a reacted structure lies lower in r²SCAN+rVV10, so the intact ones that the energies use are only metastable."]}, "run_times": ["relaxations with a learned potential, and not DFT, 5 runs (126 atoms): 1 to 62 s each on one shared H100.", "search for a cluster's structures on the learned potential PET-MAD-S v1.6.0 (126 atoms): 1,844 s on 8 vCPUs (AMD EPYC).", "search for a cluster's structures on the learned potential PET-OMat-S v1.0.0 (126 atoms): 1,061 s on 8 vCPUs (AMD EPYC).", "r²SCAN+rVV10 points of a first look at a cluster, in the DFT code, 11 runs (126 atoms): 15 to 20 s each on one H100.", "r²SCAN+rVV10 points of a first look at a cluster (first steps chosen on PET-MAD-S v1.6.0, corrected to them), in the DFT code, 7 runs (126 atoms): 28 to 36 s each on one H100.", "r²SCAN+rVV10 points of a first look at a cluster (first steps chosen on PET-OMat-S v1.0.0, corrected to them), in the DFT code, 5 runs (126 atoms): 25 to 29 s each on one H100.", "r²SCAN+rVV10 points that relax a cluster, in the DFT code, 6 runs (126 atoms): 18 to 56 s each on one H100.", "r²SCAN+rVV10 points that relax a cluster (first steps chosen on PET-MAD-S v1.6.0, corrected to them), in the DFT code, 2 runs (126 atoms): 34 to 47 s each on one H100.", "r²SCAN+rVV10 points that relax a cluster, with the search for lower states, in the DFT code, 3 runs (126 atoms): 37 to 44 s each on one H100.", "r²SCAN+rVV10 points that relax a cluster, with the search for lower states (first steps chosen on PET-MAD-S v1.6.0, corrected to them), in the DFT code (126 atoms): 41 s on one H100.", "PBEsol points that relax a cluster, with the search for lower states, in the DFT code, 4 runs (126 atoms): 43 to 70 s each on one H100.", "rev-vdW-DF2 points that relax a cluster, with the search for lower states, in the DFT code, 3 runs (126 atoms): 20 to 70 s each on one H100.", "HSE06+D3(BJ) single point of a cluster on its slab, with the search for lower states, in the DFT code, 2 runs (126 atoms): 74 to 127 s each on one H100.", "r²SCAN+rVV10 single points of a cluster lifted off its slab, with the search for lower states, in the DFT code, 2 runs (6 atoms): 18 to 25 s each on one H100."]}